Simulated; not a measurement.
{"formula": "Cs2Po", "space_group": "Fm-3m", "property": "band gap", "method": {"name": "HSE06, without phonons or spin–orbit coupling, but for the values that name the coupling", "program": "dft", "known_error": "We have no test against measurement on compounds of Po or At, and in our tests on 56 of Tl, Pb or Bi, HSE06 without spin–orbit coupling missed the measured gap by 0.5 eV on average, and was usually too wide."}, "notes": ["The change that spin–orbit coupling makes to the gap is from HSE06 made self-consistent with it.", "In our tests on 16 gaps under 4 eV, HSE06 with the coupling was 0.2 eV narrower than measured on average, and it can be 1 eV narrower in an ionic crystal.", "The remaining notes are on the crystal's structure and ground state.", "Nearly all the compounds of Po from which the hull is built are copies of like elements' compounds, so a missing competing phase is likelier than usual."], "caution": "The crystal's structure or ground state is in some doubt; see the notes after the results.", "structure": {"cell": {"a": 9.04}, "sites": [["Cs", "8c", 0.25, 0.25, 0.25], ["Po", "4a", 0, 0, 0]], "relaxed_in": "r²SCAN+rVV10", "starting_structure": "a guess, made by putting other elements into another crystal's structure, with its cell estimated from like compounds, by learned potentials and a fit to DFT's volumes"}, "values": {"band_gap_eV": 2.17, "gap_type": "indirect", "valence_top_at": "X", "conduction_bottom_at": "Γ", "least_direct_gap_eV": 2.61, "least_direct_gap_at": "Γ", "band_gap_with_spin_orbit_eV": 1.59, "least_direct_gap_with_spin_orbit_eV": 2.05}, "ground_state": {"method": "r²SCAN+rVV10", "program": "dft", "energy_above_hull_meV_per_atom": 25, "band_gap_eV": 1.72, "band_gap_with_spin_orbit_eV": 1.21, "magnetic_order": "none"}, "notes_on_the_results": {"notes": ["The remaining notes are on the crystal's structure and ground state.", "The crystal lies 25 meV per atom above another structure of this formula, one built by analogy with a form of Rb₂Te, in space group P6_3/mmc."]}, "run_times": {"this_property": ["HSE06 single point (3 atoms, 4×4×4 k-mesh): 9 s on 16 vCPUs (Intel Xeon).", "HSE06 single point with band energies (3 atoms, 3×3×3 k-mesh, bands at 1 k-point): 5 s on 16 vCPUs (Intel Xeon).", "HSE06+SOC single point with band energies (3 atoms, 3×3×3 k-mesh, bands at 1 k-point): 57 s on 16 vCPUs (Intel Xeon).", "Together these used 19 vCPU-minutes."]}}